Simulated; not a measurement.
{"series": "Reactions with H2O2 in the gas: protolysis, by its H–OOH, at a precursor's CH3", "what_changes": "the precursor, which may be a fragment of one or the product of its earlier exchanges, and may never have been made", "about": "These values are gathered from the members' own records, and the series may have further members that aren't given here. A pair of members is compared in the methods that have both. The methods disagree on it if two put it in opposite orders, each by more than any stated margin, and it's otherwise too close to tell if one is within that margin. Signs are counted likewise. A percentage is null where the mean size is within the margin. Agreement between methods doesn't show that they're right.", "quantities": [{"quantity": "the reaction's enthalpy at 298 K, in kJ/mol", "methods_and_checks": ["Single points in def2-TZVPD in PySCF, on ωB97X-D3(BJ) structures (or in a few cases ωB97X-V's) that the learned potential OrbMol-v2 proposed, with harmonic thermal terms. Each is one reaction of free molecules in the gas, which was listed by rule, and the pair may react faster in another way. Against measurements on small molecules, ωB97M-V missed three of our five marks. Its reaction enthalpies are off by 7 kJ/mol on average (8%) in 27 cases with no transition metal, which passed, and by 20 (24%) in 14 with one, which missed. Its 16 rates of abstraction are off threefold on average, which passed. Its 12 other rates are off twentyfold, and their changes between like cases by 106%, which missed. The worst are its only two of transition metals: Ti(NMe2)4 with NH3 is ten million times too slow, for no known reason, and Fe(CO)4 with H2, which changes spin, 20,000 times too fast. Its 20 activation energies are off by 7 kJ/mol (42%), which missed. In that order CCSD(T), which lacks that Ti case, is off by 6%, 16%, elevenfold, eightfold and 21%. Four more cases have no calculated rate. Nearly all the rates are of silanes and germanes, and none is of Mo, W, Ru, Rh or Ir, nor of an exchange between centres, a silylation, an addition to an oxo or a transfer of O."], "members": [{"member": "Al(CH3)2Cl + H2O2 → Al(CH3)(OOH)Cl + CH4", "ωB97M-V": -149.5, "PW6B95-D3(BJ)": -153.4, "PBE0-D3(BJ)": -141.6, "r²SCAN-D4": -158.3}, {"member": "Al(CH3)3 + H2O2 → Al(CH3)2(OOH) + CH4", "note": "Its own record has doubts.", "ωB97M-V": -156.8, "PW6B95-D3(BJ)": -160.9, "PBE0-D3(BJ)": -149.0, "r²SCAN-D4": -164.9}, {"member": "AlH(CH3)2 + H2O2 → AlH(CH3)(OOH) + CH4", "note": "Its own record has doubts.", "ωB97M-V": -155.8, "PW6B95-D3(BJ)": -160.1, "PBE0-D3(BJ)": -148.3, "r²SCAN-D4": -164.3}, {"member": "Ga(CH3)3 + H2O2 → Ga(CH3)2(OOH) + CH4", "ωB97M-V": -94.2, "PW6B95-D3(BJ)": -97.8, "PBE0-D3(BJ)": -89.7, "r²SCAN-D4": -103.5}, {"member": "In(CH3)3 + H2O2 → In(CH3)2(OOH) + CH4", "ωB97M-V": -81.0, "PW6B95-D3(BJ)": -85.5, "PBE0-D3(BJ)": -77.6, "r²SCAN-D4": -93.3}, {"member": "Pt(CH3)2(cod) + H2O2 → Pt(CH3)(OOH)(cod) + CH4 (cod is 1,5-cyclooctadiene, C8H12)", "ωB97M-V": -49.5, "PW6B95-D3(BJ)": -56.4, "PBE0-D3(BJ)": -48.5, "r²SCAN-D4": -68.0}, {"member": "Pt(MeCp)(CH3)3 + H2O2 → Pt(MeCp)(CH3)2(OOH) + CH4 (MeCp is methylcyclopentadienyl, C6H7)", "ωB97M-V": -4.0, "PW6B95-D3(BJ)": -10.9, "PBE0-D3(BJ)": -4.6, "r²SCAN-D4": -27.3}, {"member": "Ti(CH3)Cl3 + H2O2 → Ti(OOH)Cl3 + CH4", "ωB97M-V": -159.4, "PW6B95-D3(BJ)": -166.5, "PBE0-D3(BJ)": -161.1, "r²SCAN-D4": -184.0}], "agreement": {"margin": 4.0, "all methods": {"on_each_member's_sign": {"agree": 7, "disagree": 0, "too_close_to_tell": 1}, "on_each_pair's_order": {"agree": 25, "disagree": 0, "too_close_to_tell": 3}}, "PW6B95-D3(BJ) against ωB97M-V": {"on_each_member's_sign": {"agree": 7, "disagree": 0, "too_close_to_tell": 1}, "on_each_pair's_order": {"agree": 25, "disagree": 0, "too_close_to_tell": 3}, "mean_difference": -5.16, "mean_absolute_difference_as_percent_of_the_mean_size": 4.9, "mean_absolute_difference_in_changes_between_members_as_percent_of_their_mean_size": 2.5}, "PBE0-D3(BJ) against ωB97M-V": {"on_each_member's_sign": {"agree": 7, "disagree": 0, "too_close_to_tell": 1}, "on_each_pair's_order": {"agree": 25, "disagree": 0, "too_close_to_tell": 3}, "mean_difference": 3.73, "mean_absolute_difference_as_percent_of_the_mean_size": 4.0, "mean_absolute_difference_in_changes_between_members_as_percent_of_their_mean_size": 6.8}, "r²SCAN-D4 against ωB97M-V": {"on_each_member's_sign": {"agree": 7, "disagree": 0, "too_close_to_tell": 1}, "on_each_pair's_order": {"agree": 25, "disagree": 0, "too_close_to_tell": 3}, "mean_difference": -14.2, "mean_absolute_difference_as_percent_of_the_mean_size": 13.3, "mean_absolute_difference_in_changes_between_members_as_percent_of_their_mean_size": 11.6}}}, {"quantity": "the enthalpy of the fastest path's highest saddle over the free reactants at 298 K, in kJ/mol", "methods_and_checks": ["Single points in def2-TZVPD in PySCF, on ωB97X-D3(BJ) structures (or in a few cases ωB97X-V's) that the learned potential OrbMol-v2 proposed, with harmonic thermal terms. Each is one reaction of free molecules in the gas, which was listed by rule, and the pair may react faster in another way. Against measurements on small molecules, ωB97M-V missed three of our five marks. Its reaction enthalpies are off by 7 kJ/mol on average (8%) in 27 cases with no transition metal, which passed, and by 20 (24%) in 14 with one, which missed. Its 16 rates of abstraction are off threefold on average, which passed. Its 12 other rates are off twentyfold, and their changes between like cases by 106%, which missed. The worst are its only two of transition metals: Ti(NMe2)4 with NH3 is ten million times too slow, for no known reason, and Fe(CO)4 with H2, which changes spin, 20,000 times too fast. Its 20 activation energies are off by 7 kJ/mol (42%), which missed. In that order CCSD(T), which lacks that Ti case, is off by 6%, 16%, elevenfold, eightfold and 21%. Four more cases have no calculated rate. Nearly all the rates are of silanes and germanes, and none is of Mo, W, Ru, Rh or Ir, nor of an exchange between centres, a silylation, an addition to an oxo or a transfer of O."], "members": [{"member": "Al(CH3)2Cl + H2O2 → Al(CH3)(OOH)Cl + CH4", "ωB97M-V": -3.7, "PW6B95-D3(BJ)": -2.6, "PBE0-D3(BJ)": -11.4, "r²SCAN-D4": -24.9}, {"member": "Al(CH3)3 + H2O2 → Al(CH3)2(OOH) + CH4", "note": "Its own record has doubts.", "ωB97M-V": -9.9, "PW6B95-D3(BJ)": -8.8, "PBE0-D3(BJ)": -17.1, "r²SCAN-D4": -30.1}, {"member": "AlH(CH3)2 + H2O2 → AlH(CH3)(OOH) + CH4", "note": "Its own record has doubts.", "ωB97M-V": -8.5, "PW6B95-D3(BJ)": -8.1, "PBE0-D3(BJ)": -16.2, "r²SCAN-D4": -29.3}, {"member": "Ga(CH3)3 + H2O2 → Ga(CH3)2(OOH) + CH4", "ωB97M-V": 32.4, "PW6B95-D3(BJ)": 34.1, "PBE0-D3(BJ)": 25.5, "r²SCAN-D4": 10.2}, {"member": "In(CH3)3 + H2O2 → In(CH3)2(OOH) + CH4", "ωB97M-V": 27.5, "PW6B95-D3(BJ)": 29.0, "PBE0-D3(BJ)": 21.2, "r²SCAN-D4": 4.7}, {"member": "Pt(CH3)2(cod) + H2O2 → Pt(CH3)(OOH)(cod) + CH4 (cod is 1,5-cyclooctadiene, C8H12)", "ωB97M-V": 106.6, "PW6B95-D3(BJ)": 107.9, "PBE0-D3(BJ)": 100.2, "r²SCAN-D4": 84.7}, {"member": "Pt(MeCp)(CH3)3 + H2O2 → Pt(MeCp)(CH3)2(OOH) + CH4 (MeCp is methylcyclopentadienyl, C6H7)", "ωB97M-V": 163.6, "PW6B95-D3(BJ)": 162.4, "PBE0-D3(BJ)": 147.3, "r²SCAN-D4": 120.4}, {"member": "Ti(CH3)Cl3 + H2O2 → Ti(OOH)Cl3 + CH4", "ωB97M-V": 34.6, "PW6B95-D3(BJ)": 26.4, "PBE0-D3(BJ)": 22.5, "r²SCAN-D4": 1.8}], "agreement": {"margin": 4.0, "all methods": {"on_each_member's_sign": {"agree": 6, "disagree": 0, "too_close_to_tell": 2}, "on_each_pair's_order": {"agree": 25, "disagree": 0, "too_close_to_tell": 3}}, "PW6B95-D3(BJ) against ωB97M-V": {"on_each_member's_sign": {"agree": 7, "disagree": 0, "too_close_to_tell": 1}, "on_each_pair's_order": {"agree": 25, "disagree": 0, "too_close_to_tell": 3}, "mean_difference": -0.287, "mean_absolute_difference_as_percent_of_the_mean_size": 4.3, "mean_absolute_difference_in_changes_between_members_as_percent_of_their_mean_size": 4.5}, "PBE0-D3(BJ) against ωB97M-V": {"on_each_member's_sign": {"agree": 7, "disagree": 0, "too_close_to_tell": 1}, "on_each_pair's_order": {"agree": 25, "disagree": 0, "too_close_to_tell": 3}, "mean_difference": -8.82, "mean_absolute_difference_as_percent_of_the_mean_size": 18.3, "mean_absolute_difference_in_changes_between_members_as_percent_of_their_mean_size": 5.3}, "r²SCAN-D4 against ωB97M-V": {"on_each_member's_sign": {"agree": 6, "disagree": 0, "too_close_to_tell": 2}, "on_each_pair's_order": {"agree": 25, "disagree": 0, "too_close_to_tell": 3}, "mean_difference": -25.6, "mean_absolute_difference_as_percent_of_the_mean_size": 53.0, "mean_absolute_difference_in_changes_between_members_as_percent_of_their_mean_size": 11.8}}}]}